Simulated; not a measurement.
{"formula": "Ta2Ni9Ag", "space_group": "P4/mmm", "property": "a calculation that gave no result", "of": {"calculation": "a calculation of field gradients", "settings": {"element": "Ni", "spin_orbit": false}}, "method": {"name": "a calculation of field gradients, for the crystal as relaxed in r²SCAN", "program": "dft"}, "caution": "The crystal's structure or ground state is in some doubt; see the notes after the results.", "structure": {"cell": {"a": 3.635, "c": 10.922}, "sites": [["Ta", "2g", 0, 0, 0.3284], ["Ni", "1c", 0.5, 0.5, 0], ["Ni", "2e", 0, 0.5, 0.5], ["Ni", "2h", 0.5, 0.5, 0.3376], ["Ni", "4i", 0, 0.5, 0.1729], ["Ag", "1a", 0, 0, 0]], "relaxed_in": "r²SCAN", "starting_structure": "a guess, made by putting other elements into a known structure and scaling its cell"}, "ground_state": {"method": "r²SCAN", "program": "dft", "energy_above_hull_meV_per_atom": 71, "magnetic_order": "antiferromagnetic", "kind_of_order_is_decided_in_this_method": false}, "notes_on_the_results": {"notes": ["The electrons settled in another state when they were calculated again.", "The remaining notes are on the crystal's structure and ground state.", "The magnetic order is undecided, since the lowest states are too close to rank with confidence. Only some starts reach its moments, and DFT often gives such a metal moments that the real one lacks, so this one's may not be real."]}, "run_times": {"this_calculation": ["r²SCAN single point with electric field gradients, 3 runs (24 atoms, spin-polarised): from 85 s to 93 s (both of those: 392 k-points) on 16 vCPUs (AMD EPYC), summing to 4.5 min."]}}